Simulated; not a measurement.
{"formula": "Ta5CuS", "space_group": "F-43m", "property": "Bader charges", "method": {"name": "r²SCAN, with Bader's analysis of the density", "program": "our DFT code", "known_error": "In our tests on over 100 crystals, our DFT code's and VASP's mean charges of an element differed by 0.01 e in the median, and by about 0.3 e at most, in perchlorates, where our DFT code's match a calculation with all the electrons."}, "notes": ["Sites are numbered by element in the order of the structure's list, and are given only where an element's atoms differ by 0.05 e or more.", "A Bader charge is not an oxidation state: in a salt it's usually smaller, and in an alloy it also counts how the atoms share the space.", "Our own script averages the atoms' charges, and gives any maximum of the density on a bond between two like atoms of a non-metal or metalloid to those atoms.", "Electrons between the atoms, as in an electride, count as an atom's unless the density has a maximum there.", "The values leave out spin–orbit coupling."], "values": {"mean_charges_e": {"Ta": 0.53, "Cu": -1.02, "S": -1.63}, "charges_of_unlike_sites_e": {"Ta1": 0.18, "Ta2": 0.64, "Ta3": 0.6, "Ta4": 0.62}, "mean_basin_volumes_Å3": {"Ta": 16.8, "Cu": 16.5, "S": 17.6}}, "structure": {"cell": {"a": 12.362}, "sites": [["Ta", "16e", 0.0812, 0.0812, 0.0812], ["Ta", "16e", 0.8615, 0.8615, 0.8615], ["Ta", "24f", 0.2849, 0, 0], ["Ta", "24g", 0.0482, 0.25, 0.25], ["Cu", "16e", 0.6473, 0.6473, 0.6473], ["S", "16e", 0.3785, 0.3785, 0.3785]], "relaxed_in": "r²SCAN", "starting_structure": "a guess, made by putting other elements into another crystal's structure, and relaxing or resizing it with learned potentials"}, "ground_state": {"method": "r²SCAN", "program": "our DFT code", "energy_above_hull_meV_per_atom": 18, "magnetic_order": "none"}, "run_times": {"this_property": ["Our DFT code, r²SCAN single point with Bader charges (28 atoms, 6×6×6 k-mesh): 65 s on 16 vCPUs (Intel Xeon)."]}}